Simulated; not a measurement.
{"property": "segregation of a dopant, solute or vacancy to a planar fault", "host": "Ge", "host_structure": "diamond-cubic", "fault": "extrinsic stacking fault on (1 1 1)", "guest": "In on a site of Ge, at a charge of −1", "series": ["Guests on sites of Ge at the extrinsic stacking fault on (1 1 1) in diamond-cubic Ge"], "definition": "A segregation energy is that of the cell with the guest at a site, less that with it at the reference, 11.1 Å from the fault's middle. A negative one means that the fault binds the guest. The cell has a uniform background of opposite charge, and no free carriers. The record is for this charge alone, which needn't be the stable one.", "method": "r²SCAN in VASP 6.6.1, with plane waves and PAW, in a fixed periodic cell of 168 sites, in which the faults lie 23 Å apart and the guest 13.9 Å from its images. The learned potential PET-MAD, which knows no charge, relaxed 24 starts, with the guest or its neighbours pushed off each site. r²SCAN relaxed every atom, from each ideal site, shaken and without symmetry. It took the PAW files Ge and In_d, and our own optimiser moved the atoms. Any Bader charges are critic2's, on VASP's grid, and any moments are within the PAW spheres. The plane waves had a cutoff of 350 eV, with Gaussian smearing of 0.01 eV, and energies are taken to zero width. The k-mesh was 2×2×1, shifted off Γ. Each final structure was run with and without spin, unless it had closed shells and a gap of over 0.4 eV, and the lower state kept. HSE06 and PBEsol repeated the main sites as single points on r²SCAN's structures, at 350 and 350 eV. The structures were scaled by 1.004 for PBEsol, which brings the pure host to that functional's own volume. HSE06 began from r²SCAN's spin, at the one k-point (¼, ¼, ¼) and with a coarser grid for the orbitals, and its energies add r²SCAN's change from those to its own mesh and grid. There is no spin–orbit coupling, and no vibration or temperature. Neighbours are listed out to 3.00 Å, or to 1.22 times the nearest one's distance if that is more. The clean fault's and the perfect crystal's values are from smaller cells, with their own meshes and cutoffs. VASP's warning BRMIX is harmless where it comes from starting a charged cell with neutral atoms' densities.", "known_errors": "No segregation energy has been checked against a measurement. Wider or longer cells moved ten guests' energies by 0.003 eV (3%) on average, and at most by 0.019. A search with about three times the starts, and harder shakes, changed one of 32 cases drawn at random by over 0.01 eV: an interstitial H, by 0.08. None of those guests had a lone pair. Any checks and tests that are quoted were made in another program, our DFT code, on like cells. On 33 cases in semiconductors, the two programs' segregation energies differed on average by 0.005 eV (2%) in r²SCAN and 0.004 (2%) in HSE06, and at most by 0.04 of 1.5 eV.", "segregation_energy_on_the_site_nearest_the_fault's_middle_eV": {"r2SCAN": 0.004, "HSE06": 0.006, "PBEsol": 0.009}, "agreement": "Every method is within 0.01 of zero.", "lowest_site_near_the_fault": {"height_ang": -4.53, "segregation_energy_eV": {"r2SCAN": -0.026, "HSE06": -0.025, "PBEsol": -0.018}}, "sites": [{"height_ang": -1.23, "segregation_energy_eV": {"r2SCAN": 0.004, "HSE06": 0.006, "PBEsol": 0.009}, "r2SCAN": {"without_the_guest": {"stacking": "cubic", "neighbours_ang": "4 Ge at 2.459"}, "neighbours_ang": "1 Ge at 2.557, 3 Ge at 2.563", "move_off_the_site_ang": 0.01, "bader_charge_e": 0.4, "gap_on_a_mesh_that_misses_the_band_edges_eV": 0.75}}, {"height_ang": -2.05, "segregation_energy_eV": {"r2SCAN": -0.022, "HSE06": -0.02, "PBEsol": -0.012}, "r2SCAN": {"without_the_guest": {"stacking": "hexagonal", "neighbours_ang": "3 Ge at 2.460, 1 Ge at 2.480"}, "neighbours_ang": "3 Ge at 2.563, 1 Ge at 2.578", "move_off_the_site_ang": 0.01, "bader_charge_e": 0.4, "gap_on_a_mesh_that_misses_the_band_edges_eV": 0.76}}, {"height_ang": -4.53, "segregation_energy_eV": {"r2SCAN": -0.026, "HSE06": -0.025, "PBEsol": -0.018}, "r2SCAN": {"without_the_guest": {"stacking": "hexagonal", "neighbours_ang": "3 Ge at 2.460, 1 Ge at 2.480"}, "neighbours_ang": "3 Ge at 2.564, 1 Ge at 2.578", "move_off_the_site_ang": 0.01, "bader_charge_e": 0.4, "gap_on_a_mesh_that_misses_the_band_edges_eV": 0.77}}, {"height_ang": -5.35, "segregation_energy_eV": {"r2SCAN": -0.003}, "r2SCAN": {"without_the_guest": {"stacking": "cubic", "neighbours_ang": "4 Ge at 2.460"}, "neighbours_ang": "4 Ge at 2.563", "move_off_the_site_ang": 0.0, "bader_charge_e": 0.4, "gap_on_a_mesh_that_misses_the_band_edges_eV": 0.76}}, {"height_ang": -8.63, "segregation_energy_eV": {"r2SCAN": 0.004}, "r2SCAN": {"without_the_guest": {"stacking": "cubic", "neighbours_ang": "4 Ge at 2.460"}, "neighbours_ang": "3 Ge at 2.559, 1 Ge at 2.563", "move_off_the_site_ang": 0.0, "bader_charge_e": 0.4, "gap_on_a_mesh_that_misses_the_band_edges_eV": 0.81}}, {"height_ang": -11.09, "role": "the reference", "stands_at_eV": 0.0, "r2SCAN": {"without_the_guest": {"stacking": "cubic", "neighbours_ang": "4 Ge at 2.460"}, "neighbours_ang": "4 Ge at 2.559", "move_off_the_site_ang": 0.0, "bader_charge_e": 0.4, "gap_on_a_mesh_that_misses_the_band_edges_eV": 0.84}}], "clean_fault_r2SCAN": {"energy_mJ_per_m2": 71.8, "expansion_along_the_normal_ang": 0.043, "volume_for_each_site_ang3": 22.95}, "perfect_crystal_r2SCAN": {"space_group": "Fd-3m (227)", "unstrained_cell_to_which_the_indices_refer": {"a_ang": 5.68, "b_ang": 5.68, "c_ang": 5.68, "alpha": 90.0, "beta": 90.0, "gamma": 90.0}, "bulk_modulus_at_fixed_shape_and_sites_GPa": 73, "unstrained_gap_on_its_own_denser_mesh_eV": 0.37}, "structures_r2SCAN": {"about": "The atoms are those nearest the guest, in Å from it, with z along the fault's normal.", "cell_ang": [[12.049, -6.957, 0.0], [0.0, 13.913, 0.0], [0.0, 0.0, 22.998]], "at_a_height_of_-1.23_ang": ["In 0.000 0.000 0.000", "Ge -0.001 0.001 2.557", "Ge -2.095 -1.207 -0.848", "Ge -0.001 2.419 -0.848", "Ge 2.095 -1.208 -0.850", "Ge 2.041 -3.493 -0.005", "Ge 2.003 3.515 -0.006", "Ge 4.046 -0.021 -0.006", "Ge -2.043 -3.492 -0.006", "Ge -4.048 -0.020 -0.006", "Ge -2.006 3.516 -0.005", "Ge -0.001 -2.317 3.321", "Ge 2.006 1.159 3.322", "Ge -2.009 1.160 3.321", "Ge -2.038 -1.174 -3.306", "Ge 2.036 -1.174 -3.307", "Ge -0.001 2.353 -3.306", "Ge -0.002 0.001 -4.080"], "at_the_reference": ["In 0.000 0.000 0.000", "Ge 2.089 1.206 -0.853", "Ge 0.000 -2.413 -0.853", "Ge -2.090 1.206 -0.853", "Ge 0.001 0.000 2.562", "Ge -2.006 -1.159 3.314", "Ge -2.004 -3.514 -0.016", "Ge 2.009 -1.160 3.314", "Ge 2.005 -3.513 -0.016", "Ge -4.045 0.021 -0.016", "Ge 0.001 2.318 3.315", "Ge -2.040 3.493 -0.016", "Ge 2.042 3.492 -0.016", "Ge 4.046 0.021 -0.016", "Ge 2.041 1.178 -3.291", "Ge 0.000 -2.356 -3.291", "Ge -2.040 1.178 -3.291"]}, "run_times": ["r²SCAN relaxation of the perfect crystal, in VASP (2 atoms): 169 s on 16 vCPUs (AMD EPYC).", "r²SCAN relaxation of a fault, with single points of it and of the perfect crystal, in VASP (14 atoms): 325 s on 32 vCPUs (AMD EPYC).", "a search of a guest's sites and forms on the learned potential PET-MAD (168 atoms): 86 s on 16 vCPUs (AMD EPYC).", "r²SCAN runs of the wide cell without a guest, in VASP, 2 runs (168 atoms): 364 to 1,621 s each on 32 vCPUs (AMD EPYC).", "r²SCAN relaxation and single point of a guest at one site, in VASP, 6 runs (168 atoms): 1,072 to 1,493 s each on 32 vCPUs (AMD EPYC).", "HSE06 single points on r²SCAN's structures, in VASP, 4 runs (168 atoms): 1,724 to 1,931 s each on 32 vCPUs (AMD EPYC, Intel Xeon).", "PBEsol search for the perfect crystal's volume, in VASP (2 atoms): 15 s on 16 vCPUs (AMD EPYC).", "PBEsol single points on r²SCAN's structures, in VASP, 4 runs (168 atoms): 154 to 285 s each on 32 vCPUs (AMD EPYC, Intel Xeon)."]}